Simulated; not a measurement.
{"formula": "Fr2YAgCl6", "space_group": "Fm-3m", "property": "effective masses", "method": {"name": "r²SCAN+rVV10 without spin–orbit coupling or phonons, as the bare bands' conductivity masses, averaged over each edge's carriers at 300 K", "program": "The DFT code and BoltzTraP2 26.3.1", "known_error": "In our tests against HSE06 with spin–orbit coupling, r²SCAN's mean masses were 8% off for the electrons of 12 semiconductors and 13% off for the holes of nine, which were mostly too light."}, "notes": ["The distance to the next band is the least at one k-point, among the states within 0.1 eV of the edge.", "Spin–orbit coupling on its heavy atoms can change the masses markedly.", "Spin–orbit coupling splits a degenerate valence top, and in our tests on nine cubic crystals made the holes' density-of-states mass 1.8 times lighter.", "The remaining notes are on the crystal's structure and ground state.", "Nearly all the compounds of Fr from which the hull is built are copies of like elements' compounds, so a missing competing phase is likelier than usual.", "r²SCAN+rVV10 puts Cu's and Ag's filled d levels too high, so such a compound's gap is typically 1 to 2 eV too narrow, and can close."], "structure": {"cell": {"a": 10.674}, "sites": [["Fr", "8c", 0.25, 0.25, 0.25], ["Ag", "4a", 0, 0, 0], ["Y", "4b", 0.5, 0.5, 0.5], ["Cl", "24e", 0.2542, 0, 0]], "relaxed_in": "r²SCAN+rVV10", "starting_structure": "a guess, made by putting other elements into another crystal's structure, with its cell estimated from like compounds, by learned potentials and a fit to DFT's volumes"}, "values": {"electron_mass_mₑ": 0.41, "electron_density_of_states_mass_mₑ": 0.42, "effective_density_of_conduction_states_at_300_K_per_cm3": 6.8e+18, "conduction_bottom_at": "Γ", "distance_to_the_next_conduction_band_eV": 0.13, "hole_mass_mₑ": 1.2, "hole_density_of_states_mass_mₑ": 9.3, "effective_density_of_valence_states_at_300_K_per_cm3": 7.1e+20, "valence_top_at": "L", "distance_to_the_next_valence_band_eV": 0.0}, "ground_state": {"method": "r²SCAN+rVV10", "program": "dft", "energy_above_hull_meV_per_atom": 0, "magnetic_order": "none"}, "notes_on_the_results": {"notes": ["Two bands meet at the valence top, to within 5 meV."]}, "run_times": {"this_property": ["r²SCAN+rVV10 single point with band energies (10 atoms, 3×3×3 k-mesh, bands at 16 k-points): 14 s on 4 vCPUs (Intel Xeon).", "r²SCAN+rVV10 single point with band energies, 5 runs (10 atoms, 3×3×3 k-mesh): from 6 s (bands at 72 k-points) to 42 s (bands at 320 k-points) on 16 vCPUs, summing to 1.8 min.", "BoltzTraP2, band interpolation and Boltzmann transport (10 atoms, 6 bands, 395 irreducible k-points): 10 s on 4 vCPUs (Intel Xeon).", "Together these used 30 vCPU-minutes."]}}